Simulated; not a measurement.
{"series": "Diffusion of C in place of Si, with one Si vacancy, along grain boundaries of CoSi2 (fluorite)", "what_changes": "the boundary", "about": "These values are gathered from the members' own records, and the series may have further members that aren't given here. A pair of members is compared in the methods that have both. The methods disagree on it if two put it in opposite orders, each by more than any stated margin, and it's otherwise too close to tell if one is within that margin. Signs are counted likewise. A percentage is null where the mean size is within the margin. Agreement between methods doesn't show that they're right.", "quantities": [{"quantity": "migration barrier in the easiest direction, in eV", "methods_and_checks": ["r²SCAN forms and saddles in the DFT code, from a learned potential's search, with the other methods as single points on those structures, scaled to their own lattices. They're at 0 K, with one defect in a small periodic cell. Each migration barrier counts from the lowest state in its own cell, so a boundary that binds the mover can have a higher one than the crystal and still carry more. A migration barrier leaves out the cost of forming the defect. Antisites weren't sought beside a guest, while one of the host's own defects stands for any small group that was found with that atom less or more. Too few measurements could be compared to pass or fail our migration barriers in conducting compounds. The mean error of r²SCAN was 1.56 eV for 3 loosely measured activation energies of guests in films of TiN (205% of their size, with all of ours too high). Such measurements disagree widely, and a film may have open gaps between its grains. "], "members": [{"member": "Σ3 (112)[1-10] symmetric tilt boundary", "note": "For C in place of Si, with one Si vacancy, at the boundary: its route along [1-10] passes a form with an atom on another element's site, and such routes weren't sought systematically.", "r²SCAN": 1.48, "PBEsol": 1.74, "RPBE": 1.09}, {"member": "Σ11 (113)[1-10] symmetric tilt boundary", "note": "At the boundary a lone Si vacancy's lowest form has antisites in r²SCAN. Those weren't sought systematically beside the guest, so the pair may be only metastable, and its values don't compare with that vacancy's.", "r²SCAN": 1.84, "PBEsol": 1.84, "RPBE": 1.55}, {"member": "Σ5 (310)[001] symmetric tilt boundary", "note": "For C in place of Si, with one Si vacancy, at the boundary: its route along [001] passes a form with an atom on another element's site, and such routes weren't sought systematically. At the boundary a lone Si vacancy's lowest form has antisites in r²SCAN. Those weren't sought systematically beside the guest, so the pair may be only metastable, and its values don't compare with that vacancy's.", "r²SCAN": 2.08, "PBEsol": 1.99, "RPBE": 1.88}], "agreement": {"margin": 0.05, "all methods": {"on_each_member's_sign": {"agree": 3, "disagree": 0}, "on_each_pair's_order": {"agree": 3, "disagree": 0}}, "PBEsol against r²SCAN": {"on_each_member's_sign": {"agree": 3, "disagree": 0}, "on_each_pair's_order": {"agree": 3, "disagree": 0}, "mean_difference": 0.0567, "mean_absolute_difference_as_percent_of_the_mean_size": 6.5, "mean_absolute_difference_in_changes_between_members_as_percent_of_their_mean_size": 58.3}, "RPBE against r²SCAN": {"on_each_member's_sign": {"agree": 3, "disagree": 0}, "on_each_pair's_order": {"agree": 3, "disagree": 0}, "mean_difference": -0.293, "mean_absolute_difference_as_percent_of_the_mean_size": 16.3, "mean_absolute_difference_in_changes_between_members_as_percent_of_their_mean_size": 31.7}}}, {"quantity": "segregation energy of the lowest state, in eV (negative where it's bound)", "methods_and_checks": ["r²SCAN forms and saddles in the DFT code, from a learned potential's search, with the other methods as single points on those structures, scaled to their own lattices. They're at 0 K, with one defect in a small periodic cell. Each migration barrier counts from the lowest state in its own cell, so a boundary that binds the mover can have a higher one than the crystal and still carry more. A migration barrier leaves out the cost of forming the defect. Antisites weren't sought beside a guest, while one of the host's own defects stands for any small group that was found with that atom less or more. Too few measurements could be compared to pass or fail our migration barriers in conducting compounds. The mean error of r²SCAN was 1.56 eV for 3 loosely measured activation energies of guests in films of TiN (205% of their size, with all of ours too high). Such measurements disagree widely, and a film may have open gaps between its grains. The perfect crystal's energy, from which a segregation energy counts, is corrected to a cell of 324 sites, by r²SCAN's change there, in every method. "], "members": [{"member": "Σ3 (112)[1-10] symmetric tilt boundary", "note": "For C in place of Si, with one Si vacancy, at the boundary: its route along [1-10] passes a form with an atom on another element's site, and such routes weren't sought systematically.", "r²SCAN": -1.08, "PBEsol": -1.11, "RPBE": -0.82}, {"member": "Σ11 (113)[1-10] symmetric tilt boundary", "note": "At the boundary a lone Si vacancy's lowest form has antisites in r²SCAN. Those weren't sought systematically beside the guest, so the pair may be only metastable, and its values don't compare with that vacancy's.", "r²SCAN": -2.0, "PBEsol": -2.0, "RPBE": -1.66}, {"member": "Σ5 (310)[001] symmetric tilt boundary", "note": "For C in place of Si, with one Si vacancy, at the boundary: its route along [001] passes a form with an atom on another element's site, and such routes weren't sought systematically. At the boundary a lone Si vacancy's lowest form has antisites in r²SCAN. Those weren't sought systematically beside the guest, so the pair may be only metastable, and its values don't compare with that vacancy's.", "r²SCAN": -2.75, "PBEsol": -2.44, "RPBE": -2.28}], "agreement": {"margin": 0.05, "all methods": {"on_each_member's_sign": {"agree": 3, "disagree": 0}, "on_each_pair's_order": {"agree": 3, "disagree": 0}}, "PBEsol against r²SCAN": {"on_each_member's_sign": {"agree": 3, "disagree": 0}, "on_each_pair's_order": {"agree": 3, "disagree": 0}, "mean_difference": 0.0933, "mean_absolute_difference_as_percent_of_the_mean_size": 5.8, "mean_absolute_difference_in_changes_between_members_as_percent_of_their_mean_size": 20.4}, "RPBE against r²SCAN": {"on_each_member's_sign": {"agree": 3, "disagree": 0}, "on_each_pair's_order": {"agree": 3, "disagree": 0}, "mean_difference": 0.357, "mean_absolute_difference_as_percent_of_the_mean_size": 18.4, "mean_absolute_difference_in_changes_between_members_as_percent_of_their_mean_size": 12.6}}}, {"quantity": "migration barrier in the easiest direction less the perfect crystal's, in eV", "methods_and_checks": ["r²SCAN forms and saddles in the DFT code, from a learned potential's search, with the other methods as single points on those structures, scaled to their own lattices. They're at 0 K, with one defect in a small periodic cell. Each migration barrier counts from the lowest state in its own cell, so a boundary that binds the mover can have a higher one than the crystal and still carry more. A migration barrier leaves out the cost of forming the defect. Antisites weren't sought beside a guest, while one of the host's own defects stands for any small group that was found with that atom less or more. Too few measurements could be compared to pass or fail our migration barriers in conducting compounds. The mean error of r²SCAN was 1.56 eV for 3 loosely measured activation energies of guests in films of TiN (205% of their size, with all of ours too high). Such measurements disagree widely, and a film may have open gaps between its grains. "], "members": [{"member": "Σ3 (112)[1-10] symmetric tilt boundary", "note": "For C in place of Si, with one Si vacancy, at the boundary: its route along [1-10] passes a form with an atom on another element's site, and such routes weren't sought systematically.", "r²SCAN": -0.06, "PBEsol": 0.37, "RPBE": -0.22}, {"member": "Σ11 (113)[1-10] symmetric tilt boundary", "note": "At the boundary a lone Si vacancy's lowest form has antisites in r²SCAN. Those weren't sought systematically beside the guest, so the pair may be only metastable, and its values don't compare with that vacancy's.", "r²SCAN": 0.31, "PBEsol": 0.47, "RPBE": 0.25}, {"member": "Σ5 (310)[001] symmetric tilt boundary", "note": "For C in place of Si, with one Si vacancy, at the boundary: its route along [001] passes a form with an atom on another element's site, and such routes weren't sought systematically. At the boundary a lone Si vacancy's lowest form has antisites in r²SCAN. Those weren't sought systematically beside the guest, so the pair may be only metastable, and its values don't compare with that vacancy's.", "r²SCAN": 0.55, "PBEsol": 0.63, "RPBE": 0.57}], "agreement": {"margin": 0.05, "all methods": {"on_each_member's_sign": {"agree": 2, "disagree": 1}, "on_each_pair's_order": {"agree": 3, "disagree": 0}}, "PBEsol against r²SCAN": {"on_each_member's_sign": {"agree": 2, "disagree": 1}, "on_each_pair's_order": {"agree": 3, "disagree": 0}, "mean_difference": 0.223, "mean_absolute_difference_as_percent_of_the_mean_size": 72.8, "mean_absolute_difference_in_changes_between_members_as_percent_of_their_mean_size": 57.4}, "RPBE against r²SCAN": {"on_each_member's_sign": {"agree": 3, "disagree": 0}, "on_each_pair's_order": {"agree": 3, "disagree": 0}, "mean_difference": -0.0667, "mean_absolute_difference_as_percent_of_the_mean_size": 26.1, "mean_absolute_difference_in_changes_between_members_as_percent_of_their_mean_size": 29.5}}}, {"quantity": "activation energy of that mover's dilute flux in the easiest direction less the perfect crystal's, in eV (with the segregation energy counted)", "methods_and_checks": ["r²SCAN forms and saddles in the DFT code, from a learned potential's search, with the other methods as single points on those structures, scaled to their own lattices. They're at 0 K, with one defect in a small periodic cell. Each migration barrier counts from the lowest state in its own cell, so a boundary that binds the mover can have a higher one than the crystal and still carry more. A migration barrier leaves out the cost of forming the defect. Antisites weren't sought beside a guest, while one of the host's own defects stands for any small group that was found with that atom less or more. Too few measurements could be compared to pass or fail our migration barriers in conducting compounds. The mean error of r²SCAN was 1.56 eV for 3 loosely measured activation energies of guests in films of TiN (205% of their size, with all of ours too high). Such measurements disagree widely, and a film may have open gaps between its grains. The perfect crystal's energy, from which a segregation energy counts, is corrected to a cell of 324 sites, by r²SCAN's change there, in every method. "], "members": [{"member": "Σ3 (112)[1-10] symmetric tilt boundary", "note": "For C in place of Si, with one Si vacancy, at the boundary: its route along [1-10] passes a form with an atom on another element's site, and such routes weren't sought systematically.", "r²SCAN": -1.13, "PBEsol": -0.74, "RPBE": -1.03}, {"member": "Σ11 (113)[1-10] symmetric tilt boundary", "note": "At the boundary a lone Si vacancy's lowest form has antisites in r²SCAN. Those weren't sought systematically beside the guest, so the pair may be only metastable, and its values don't compare with that vacancy's.", "r²SCAN": -1.69, "PBEsol": -1.53, "RPBE": -1.41}, {"member": "Σ5 (310)[001] symmetric tilt boundary", "note": "For C in place of Si, with one Si vacancy, at the boundary: its route along [001] passes a form with an atom on another element's site, and such routes weren't sought systematically. At the boundary a lone Si vacancy's lowest form has antisites in r²SCAN. Those weren't sought systematically beside the guest, so the pair may be only metastable, and its values don't compare with that vacancy's.", "r²SCAN": -2.2, "PBEsol": -1.82, "RPBE": -1.71}], "agreement": {"margin": 0.05, "all methods": {"on_each_member's_sign": {"agree": 3, "disagree": 0}, "on_each_pair's_order": {"agree": 3, "disagree": 0}}, "PBEsol against r²SCAN": {"on_each_member's_sign": {"agree": 3, "disagree": 0}, "on_each_pair's_order": {"agree": 3, "disagree": 0}, "mean_difference": 0.31, "mean_absolute_difference_as_percent_of_the_mean_size": 18.5, "mean_absolute_difference_in_changes_between_members_as_percent_of_their_mean_size": 21.5}, "RPBE against r²SCAN": {"on_each_member's_sign": {"agree": 3, "disagree": 0}, "on_each_pair's_order": {"agree": 3, "disagree": 0}, "mean_difference": 0.29, "mean_absolute_difference_as_percent_of_the_mean_size": 17.3, "mean_absolute_difference_in_changes_between_members_as_percent_of_their_mean_size": 36.4}}}]}